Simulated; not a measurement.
{"material": "P6₃/mmc AuSn(10-11) on Fm-3m MgO(100)", "family": "metals on semiconductors and insulators", "design": {"substrate": "MgO", "film": "AuSn", "fit": 1}, "method": "One abrupt interface between two stoichiometric slabs in vacuum, at 0 K, with the film strained to the substrate. Indices are on the axes of each space group's standard setting. Each crystal was relaxed beforehand in r²SCAN+rVV10 in VASP. The learned potential PET-MAD ranked its faces and endings, and with D3 chose the arrangement, and but for magnetic metals and some other magnets set the film's thinning and inner displacements and each slab's far face, which DFT holds as they are. r²SCAN+rVV10 in our DFT code (PAW, 480 eV, dipole correction) relaxed up to 6 Å on each side of the interface, and the same atoms of each slab alone, for up to three pairs of endings. The values are those of the pair with the highest work of separation less the cost of its two cuts, which is the potential's. That pair's bare film is then compared, by its shape, with a table, made once beforehand, of the substrates that this library's calculations relaxed for the same cut of its face. Here the most like of them lies clearly above the lowest in a cell that tiles this one, of those with no more paired anions. So the film is also started from that lowest slab, strained to fit, and relaxed and run in the same way as the search's. It ends 0.09 J/m² lower, so the work of separation, the film's bare levels and the dipole are that film's. Band edges are those of the unstrained bulk crystals in HSE06, plus any spin–orbit shift, lined up by the atoms' potentials in each slab's middle, and followed to the interface along any field there.", "check_against_measurements": {"summary": "The barriers were compared with published measurements on 249 pairs, whatever face was measured and with a pair's two barriers related by its measured gap, and were 0.45 eV off for electrons and 0.53 for holes (root mean square), with the largest misses on wide gaps. Their differences between two substrates under one metal beat predicting none, though for electrons only narrowly without the gaps of over 5 eV, but those between two metals on one substrate didn't: they were 0.44 eV off against 0.38, though 70% of those measured at 0.2 eV or more had the right sign. The works were compared with those of 62 pairs, mostly from liquid drops on ceramics or glass and then raised by 28% (the median by which the solid metals' calculated surface energies exceed their liquids' measured surface tensions), and were 0.76 J/m² too high on average, most of all on nitrides, SiC and diamond, and their differences were worse than predicting none (1.04 against 0.54 J/m²). The dipole is unchecked. Where two metals' barriers were calculated to differ by 0.65 eV or more, the measured difference was typically a third of that, so a ranking of metals is the calculation's, and may not hold in real contacts. The 25 electron barriers that were calculated at 0.6 eV or less, with 1.5 eV or more for holes, were 0.5 eV too low on average. About a fifth of the library was added after this comparison: most of its magnets, ordered alloys and semimetals, every crystal of over 24 atoms, and those with Pr, Nd or a noble gas. Eleven electron barriers with those metals, seven of them Cr's, were then 0.77 eV off, or 0.43 without Cr on BN, which was 2.2 eV too low. Three more were stopped unfinished.", "properties": {"electron barrier": {"bar": "missed, with an error in a change of substrate of 0.63 eV, against a bar of 0.40 and 1.31 for predicting no change", "least_change_taken_as_resolved": "0.65 eV"}, "hole barrier": {"bar": "missed, with an error in a change of substrate of 0.80 eV, against a bar of 0.40 and 1.71 for predicting no change", "least_change_taken_as_resolved": "0.8 eV"}}, "failed": {"a barrier's change between two metals on one substrate": "an error of 0.44 eV, against a bar of 0.40 and 0.38 for predicting no change", "work of separation": "an error in a change of 1.04 J/m², against a bar of 0.45 and 0.54 for predicting no change"}}, "known_limit": "Against measurements of liquid metals on crystals with a gap, this method's works of separation did worse than predicting no change. They are those of ideal, clean faces, and can be many times the measured ones, above all on diamond, SiC and nitrides. Our DFT code often warns that a k-mesh, which is shifted off Γ, lacks the crystal's symmetry. For 107 bulk crystals with that warning, the HSE06 gaps were within 0.1 eV of VASP's. Its effect on the slabs is untested.", "warnings": ["Nothing tests how far the two crystals would react in time, or whether this interface could be grown. Other faces, endings or oxygen contents can give very different values."], "caution": "Some of these results are doubtful; see the notes after them.", "substrate": {"formula": "MgO", "space_group": "Fm-3m", "lattice_lengths_A": [4.185, 4.185, 4.185], "face": "(100)", "cells_in_the_ending": 1, "outer_planes_before_relaxing": "MgO, MgO at 2.1 Å", "on_the_relaxed_bare_face": "each element's outermost atom lies at a depth of 0.0 Å for O and 0.0 Å for Mg", "hse06_gap_eV": 6.69, "r2scan_rvv10_gap_without_spin_orbit_coupling_eV": 5.78, "spin_orbit_coupling_included": false, "bare_ionisation_energy_eV": 6.3, "bare_electron_affinity_eV": -0.39}, "film": {"formula": "AuSn", "space_group": "P6_3/mmc", "lattice_lengths_A": [4.334, 4.334, 5.586], "face": "(10-11)", "cells_in_the_ending": 1, "outer_planes_before_relaxing": "Au, AuSn at 1.4 Å, Sn at 1.8 Å", "on_the_relaxed_bare_face": "each element's outermost atom lies at a depth of 0.0 Å for Sn and 0.7 Å for Au", "note": "The lattice lengths are the unstrained crystal's, and the bare levels the strained film's.", "bare_work_function_eV": 4.33}, "fit": "3 cells of AuSn(10-11) on 10 of MgO(100), with [01-1-1] along [01-2], in 87.6 Å² and 228 atoms; the film is strained by +1.8% and −1.7% in the plane and +0.1% along its normal", "values": {"electron_barrier_eV": 4.05, "hole_barrier_eV": 2.65, "work_of_separation_J_per_m2": null, "shortest_distance_across_A": 2.43, "interface_dipole_eV": null}, "standard_errors": {}, "definitions": {"electron_barrier_eV": "The substrate's conduction edge less the Fermi level.", "hole_barrier_eV": "The Fermi level less the substrate's valence edge.", "work_of_separation_J_per_m2": "The energy to part the interface into two relaxed slabs, with the film still strained.", "shortest_distance_across_A": "The shortest distance between an atom of the substrate and one of the film.", "interface_dipole_eV": "How far joining raises the film's levels against the substrate's, from where a common vacuum level puts them."}, "search": ["MgO ends, before relaxing and in one cell of its face, in MgO, MgO at 2.1 Å", "AuSn ends, before relaxing and in one cell of its face, in Au, AuSn at 1.4 Å, Sn at 1.8 Å"], "other_endings": ["with AuSn ending in AuSn, Sn at 0.5 Å, Au at 1.8 Å, the search's own cells rank 0.10 J/m² behind in the same DFT, and that pair was taken no further"], "bonding": "shortest distance across 2.43 Å (Au–O, the film's atom first); contacts within 1.17 times their covalent radii and 0.7 Å of both atoms' shortest: Au–Mg 3.4 per nm² at 2.85–2.95 Å", "structure": {"cell_A": [[2.959, 8.877, 0.0], [-8.877, 2.959, 0.0], [0.0, 0.0, 43.2]], "symbols": "Mg O Mg O Mg O Mg O Mg O Mg O Mg O Mg O Mg O Mg O Mg O Mg O Mg O Mg O Mg O Mg O Mg O Mg O Mg O Mg O Mg O Mg O Mg O Mg O Mg O Mg O Mg O Mg O Mg O Mg O Mg O Mg O Mg O Mg O Mg O Mg O Mg O Mg O Mg O Mg O Mg O Mg O Mg O Mg O Mg O Mg O Mg O Mg O Mg O Mg O Mg O Mg O Mg O Mg O Mg O Mg O Mg O Mg O Mg O Mg O Mg O Mg O Mg O Mg O Mg O Mg O Mg O Mg O Mg O Mg O Mg O Mg O Mg O Mg O Mg O Mg O Mg O Mg O Mg O Mg O Mg O Mg O Mg O Mg O Mg O Mg O Mg O Mg O Mg O Mg O Sn Au Sn Au Sn Au Sn Au Sn Au Sn Au Sn Au Sn Au Sn Au Sn Au Sn Au Sn Au Sn Au Sn Au Sn Au Sn Au Sn Au Sn Au Sn Au Sn Au Sn Au Sn Au Sn Au Sn Au", "substrate_atoms": 180, "positions_from_the_learned_potential_A": [[-5.92, 2.96, 6.65], [-4.44, 4.44, 6.63], [-4.44, 4.44, 8.73], [-5.92, 2.96, 8.75], [-2.96, 5.92, 10.83], [-4.44, 4.44, 10.85], [-4.44, 4.44, 12.93], [-5.92, 5.92, 12.93], [-5.92, 2.96, 15.02], [-4.44, 4.44, 15.02], [-4.44, 4.44, 17.11], [-2.96, 2.96, 17.11], [-5.92, 2.96, 19.22], [-4.44, 4.44, 19.19], [-4.44, 4.44, 21.32], [-5.91, 2.96, 21.28], [-5.92, 2.96, 23.43], [-4.44, 4.45, 23.38], [-5.92, 5.92, 6.65], [-4.44, 7.4, 6.63], [-4.44, 7.4, 8.73], [-5.92, 5.92, 8.75], [-2.96, 8.88, 10.83], [-4.44, 7.4, 10.85], [-4.44, 7.4, 12.93], [-5.92, 8.88, 12.93], [-5.92, 5.92, 15.02], [-4.44, 7.4, 15.02], [-4.44, 7.4, 17.11], [-2.96, 5.92, 17.11], [-5.92, 5.92, 19.22], [-4.44, 7.4, 19.19], [-4.44, 7.4, 21.3], [-5.92, 5.93, 21.28], [-5.93, 5.92, 23.45], [-4.45, 7.39, 23.37], [-5.92, 8.88, 6.65], [-4.44, 10.36, 6.63], [-4.44, 10.36, 8.73], [-5.92, 8.88, 8.75], [-5.92, 2.96, 10.83], [-4.44, 10.36, 10.85], [-4.44, 10.36, 12.93], [2.96, 8.88, 12.93], [-5.92, 8.88, 15.02], [-4.44, 10.36, 15.02], [-4.44, 10.36, 17.11], [-2.96, 8.88, 17.11], [-5.92, 8.88, 19.22], [-4.44, 10.36, 19.19], [-4.44, 10.36, 21.31], [-5.92, 8.88, 21.28], [-5.92, 8.9, 23.43], [-4.43, 10.36, 23.37], [-2.96, 2.96, 6.65], [-1.48, 4.44, 6.63], [-1.48, 4.44, 8.73], [-2.96, 2.96, 8.75], [-0.0, 5.92, 10.83], [-1.48, 4.44, 10.85], [-1.48, 4.44, 12.93], [-2.96, 5.92, 12.93], [-2.96, 2.96, 15.02], [-1.48, 4.44, 15.02], [-1.48, 4.44, 17.11], [-0.0, 2.96, 17.11], [-2.96, 2.96, 19.22], [-1.48, 4.44, 19.19], [-1.48, 4.44, 21.3], [-2.96, 2.96, 21.28], [-2.98, 2.94, 23.43], [-1.48, 4.43, 23.37], [-2.96, 5.92, 6.65], [-1.48, 7.4, 6.63], [-1.48, 7.4, 8.73], [-2.96, 5.92, 8.75], [-0.0, 8.88, 10.83], [-1.48, 7.4, 10.85], [-1.48, 7.4, 12.93], [-2.96, 8.88, 12.93], [-2.96, 5.92, 15.02], [-1.48, 7.4, 15.02], [-1.48, 7.4, 17.11], [-0.0, 5.92, 17.11], [-2.96, 5.92, 19.22], [-1.48, 7.4, 19.19], [-1.47, 7.4, 21.32], [-2.96, 5.92, 21.29], [-2.96, 5.92, 23.43], [-1.47, 7.39, 23.38], [-2.96, 8.88, 6.65], [-1.48, 10.36, 6.63], [-1.48, 10.36, 8.73], [-2.96, 8.88, 8.75], [-2.96, 2.96, 10.83], [-1.48, 10.36, 10.85], [-4.44, 1.48, 12.93], [-5.92, 2.96, 12.93], [-2.96, 8.88, 15.02], [-4.44, 1.48, 15.02], [-1.48, 10.36, 17.11], [-0.0, 8.88, 17.11], [-2.96, 8.88, 19.22], [-1.48, 10.36, 19.19], [-1.48, 10.35, 21.31], [-2.96, 8.87, 21.28], [-2.93, 8.9, 23.42], [-1.47, 10.35, 23.38], [2.96, 8.88, 6.65], [-7.4, 4.44, 6.63], [-7.4, 4.44, 8.73], [2.96, 8.88, 8.75], [-5.92, 5.92, 10.83], [-7.4, 4.44, 10.85], [-7.4, 4.44, 12.93], [0.0, 2.96, 12.93], [0.0, 0.0, 15.02], [-7.4, 4.44, 15.02], [-7.4, 4.44, 17.11], [-5.92, 2.96, 17.11], [-8.88, 2.96, 19.22], [-7.4, 4.44, 19.19], [-7.39, 4.44, 21.31], [-8.87, 2.96, 21.28], [-8.87, 2.96, 23.41], [-7.39, 4.45, 23.37], [-0.0, 2.96, 6.65], [1.48, 4.44, 6.63], [1.48, 4.44, 8.73], [-0.0, 2.96, 8.75], [-5.92, 8.88, 10.83], [1.48, 4.44, 10.85], [1.48, 4.44, 12.93], [-0.0, 5.92, 12.93], [-0.0, 2.96, 15.02], [1.48, 4.44, 15.02], [1.48, 4.44, 17.11], [-5.92, 5.92, 17.11], [0.0, 2.96, 19.22], [1.48, 4.44, 19.19], [1.48, 4.44, 21.32], [-0.0, 2.96, 21.28], [0.0, 2.95, 23.43], [1.48, 4.44, 23.4], [-0.0, 5.92, 6.65], [1.48, 7.4, 6.63], [1.48, 7.4, 8.73], [-0.0, 5.92, 8.75], [2.96, 8.88, 10.83], [1.48, 7.4, 10.85], [1.48, 7.4, 12.93], [-0.0, 8.88, 12.93], [-0.0, 5.92, 15.02], [1.48, 7.4, 15.02], [1.48, 7.4, 17.11], [-5.92, 8.88, 17.11], [0.0, 5.92, 19.22], [1.48, 7.4, 19.19], [1.48, 7.4, 21.32], [0.0, 5.91, 21.28], [0.01, 5.93, 23.44], [1.48, 7.39, 23.38], [-0.0, 8.88, 6.65], [-1.48, 1.48, 6.63], [-1.48, 1.48, 8.73], [-0.0, 8.88, 8.75], [-0.0, 2.96, 10.83], [-1.48, 1.48, 10.85], [-1.48, 1.48, 12.93], [-2.96, 2.96, 12.93], [-0.0, 8.88, 15.02], [-1.48, 1.48, 15.02], [-1.48, 1.48, 17.11], [2.96, 8.88, 17.11], [0.0, 8.88, 19.22], [-1.48, 1.48, 19.19], [-1.48, 1.48, 21.32], [0.0, 8.88, 21.28], [0.02, 8.87, 23.45], [-1.48, 1.48, 23.38], [-2.49, 1.34, 36.57], [-0.21, 7.4, 36.26], [-2.6, 8.67, 36.22], [2.09, 8.57, 34.88], [-0.11, 7.48, 33.45], [-2.7, 8.65, 33.29], [-3.34, 5.86, 33.13], [-0.61, 9.7, 31.72], [-2.84, 8.58, 30.39], [-1.5, 1.88, 30.2], [0.87, 7.97, 29.98], [-1.36, 6.87, 28.69], [-1.79, 1.8, 27.41], [0.57, 7.89, 26.95], [-1.91, 9.07, 26.86], [-0.07, 0.11, 26.18], [-4.46, 5.29, 36.57], [-5.14, 2.47, 36.26], [-7.53, 3.74, 36.22], [-2.84, 3.64, 34.88], [-5.04, 2.55, 33.45], [-7.63, 3.71, 33.29], [-5.31, 9.8, 33.13], [-5.54, 4.77, 31.72], [-7.76, 3.64, 30.39], [-3.46, 5.8, 30.19], [-4.08, 3.03, 29.95], [-3.32, 10.81, 28.64], [-3.66, 5.65, 27.39], [-4.27, 2.89, 26.82], [-6.67, 4.15, 26.8], [-1.96, 4.11, 25.93], [-6.44, 9.24, 36.57], [-7.11, 6.42, 36.26], [-0.62, 4.73, 36.22], [-4.81, 7.59, 34.88], [-7.01, 6.5, 33.45], [-0.73, 4.7, 33.29], [-1.37, 1.91, 33.13], [1.37, 5.76, 31.72], [-0.85, 4.64, 30.39], [-5.43, 9.75, 30.19], [-6.04, 6.98, 29.98], [0.62, 2.87, 28.67], [-5.64, 9.54, 27.39], [-6.25, 6.81, 27.0], [0.21, 5.16, 26.97], [-4.04, 7.9, 25.86]], "relaxed_positions_A": [[-5.92, 2.96, 6.65], [-4.44, 4.44, 6.63], [-4.44, 4.44, 8.73], [-5.92, 2.96, 8.75], [-2.96, 5.92, 10.83], [-4.44, 4.44, 10.85], [-4.44, 4.44, 12.93], [-5.92, 5.92, 12.93], [-5.92, 2.96, 15.02], [-4.44, 4.44, 15.02], [-4.44, 4.44, 17.11], [-2.96, 2.96, 17.11], [-5.92, 2.96, 19.22], [-4.44, 4.44, 19.22], [-4.44, 4.44, 21.32], [-5.91, 2.96, 21.31], [-5.92, 2.95, 23.42], [-4.44, 4.45, 23.42], [-5.92, 5.92, 6.65], [-4.44, 7.4, 6.63], [-4.44, 7.4, 8.73], [-5.92, 5.92, 8.75], [-2.96, 8.88, 10.83], [-4.44, 7.4, 10.85], [-4.44, 7.4, 12.93], [-5.92, 8.88, 12.93], [-5.92, 5.92, 15.02], [-4.44, 7.4, 15.02], [-4.44, 7.4, 17.11], [-2.96, 5.92, 17.11], [-5.92, 5.92, 19.21], [-4.44, 7.4, 19.21], [-4.44, 7.4, 21.3], [-5.91, 5.93, 21.32], [-5.94, 5.91, 23.43], [-4.45, 7.4, 23.47], [-5.92, 8.88, 6.65], [-4.44, 10.36, 6.63], [-4.44, 10.36, 8.73], [-5.92, 8.88, 8.75], [-5.92, 2.96, 10.83], [-4.44, 10.36, 10.85], [-4.44, 10.36, 12.93], [2.96, 8.88, 12.93], [-5.92, 8.88, 15.02], [-4.44, 10.36, 15.02], [-4.44, 10.36, 17.11], [-2.96, 8.88, 17.11], [-5.92, 8.88, 19.21], [-4.44, 10.36, 19.21], [-4.44, 10.36, 21.32], [-5.92, 8.87, 21.32], [-5.94, 8.91, 23.42], [-4.43, 10.36, 23.4], [-2.96, 2.96, 6.65], [-1.48, 4.44, 6.63], [-1.48, 4.44, 8.73], [-2.96, 2.96, 8.75], [-0.0, 5.92, 10.83], [-1.48, 4.44, 10.85], [-1.48, 4.44, 12.93], [-2.96, 5.92, 12.93], [-2.96, 2.96, 15.02], [-1.48, 4.44, 15.02], [-1.48, 4.44, 17.11], [0.0, 2.96, 17.11], [-2.96, 2.96, 19.21], [-1.48, 4.44, 19.21], [-1.48, 4.43, 21.31], [-2.96, 2.96, 21.31], [-2.99, 2.93, 23.41], [-1.49, 4.43, 23.47], [-2.96, 5.92, 6.65], [-1.48, 7.4, 6.63], [-1.48, 7.4, 8.73], [-2.96, 5.92, 8.75], [-0.0, 8.88, 10.83], [-1.48, 7.4, 10.85], [-1.48, 7.4, 12.93], [-2.96, 8.88, 12.93], [-2.96, 5.92, 15.02], [-1.48, 7.4, 15.02], [-1.48, 7.4, 17.11], [0.0, 5.92, 17.11], [-2.96, 5.92, 19.21], [-1.48, 7.4, 19.22], [-1.47, 7.4, 21.32], [-2.96, 5.92, 21.32], [-2.96, 5.92, 23.42], [-1.48, 7.39, 23.42], [-2.96, 8.88, 6.65], [-1.48, 10.36, 6.63], [-1.48, 10.36, 8.73], [-2.96, 8.88, 8.75], [-2.96, 2.96, 10.83], [-1.48, 10.36, 10.85], [-4.44, 1.48, 12.93], [-5.92, 2.96, 12.93], [-2.96, 8.88, 15.02], [-4.44, 1.48, 15.02], [-1.48, 10.36, 17.11], [0.0, 8.88, 17.11], [-2.96, 8.88, 19.21], [-1.48, 10.36, 19.21], [-1.48, 10.35, 21.31], [-2.96, 8.87, 21.31], [-2.92, 8.91, 23.4], [-1.48, 10.35, 23.42], [2.96, 8.88, 6.65], [-7.4, 4.44, 6.63], [-7.4, 4.44, 8.73], [2.96, 8.88, 8.75], [-5.92, 5.92, 10.83], [-7.4, 4.44, 10.85], [-7.4, 4.44, 12.93], [0.0, 2.96, 12.93], [0.0, 0.0, 15.02], [-7.4, 4.44, 15.02], [-7.4, 4.44, 17.11], [-5.92, 2.96, 17.11], [-8.88, 2.96, 19.22], [-7.4, 4.44, 19.22], [-7.4, 4.44, 21.32], [-8.88, 2.96, 21.31], [-8.87, 2.95, 23.42], [-7.39, 4.44, 23.42], [-0.0, 2.96, 6.65], [1.48, 4.44, 6.63], [1.48, 4.44, 8.73], [-0.0, 2.96, 8.75], [-5.92, 8.88, 10.83], [1.48, 4.44, 10.85], [1.48, 4.44, 12.93], [0.0, 5.92, 12.93], [0.0, 2.96, 15.02], [1.48, 4.44, 15.02], [1.48, 4.44, 17.11], [-5.92, 5.92, 17.11], [0.0, 2.96, 19.22], [1.48, 4.44, 19.22], [1.48, 4.44, 21.33], [-0.0, 2.96, 21.32], [0.01, 2.94, 23.43], [1.47, 4.44, 23.44], [-0.0, 5.92, 6.65], [1.48, 7.4, 6.63], [1.48, 7.4, 8.73], [-0.0, 5.92, 8.75], [2.96, 8.88, 10.83], [1.48, 7.4, 10.85], [1.48, 7.4, 12.93], [0.0, 8.88, 12.93], [0.0, 5.92, 15.02], [1.48, 7.4, 15.02], [1.48, 7.4, 17.11], [-5.92, 8.88, 17.11], [0.0, 5.92, 19.22], [1.48, 7.4, 19.22], [1.48, 7.4, 21.32], [-0.01, 5.91, 21.32], [0.01, 5.93, 23.43], [1.48, 7.4, 23.41], [-0.0, 8.88, 6.65], [-1.48, 1.48, 6.63], [-1.48, 1.48, 8.73], [-0.0, 8.88, 8.75], [-0.0, 2.96, 10.83], [-1.48, 1.48, 10.85], [-1.48, 1.48, 12.93], [-2.96, 2.96, 12.93], [0.0, 8.88, 15.02], [-1.48, 1.48, 15.02], [-1.48, 1.48, 17.11], [2.96, 8.88, 17.11], [0.0, 8.88, 19.22], [-1.48, 1.48, 19.21], [-1.48, 1.48, 21.32], [0.0, 8.88, 21.31], [0.01, 8.87, 23.43], [-1.48, 1.48, 23.42], [-2.48, 1.35, 36.64], [-0.19, 7.41, 36.33], [-2.58, 8.68, 36.29], [2.11, 8.58, 34.96], [-0.09, 7.49, 33.52], [-2.69, 8.65, 33.36], [-3.32, 5.86, 33.2], [-0.59, 9.7, 31.79], [-2.85, 8.59, 30.42], [-1.52, 1.86, 30.18], [0.84, 7.96, 30.06], [-1.39, 6.87, 28.73], [-1.76, 1.86, 27.35], [0.6, 7.93, 27.13], [-1.91, 9.08, 26.82], [-0.04, 0.11, 26.29], [-4.45, 5.29, 36.64], [-5.12, 2.47, 36.33], [-7.51, 3.74, 36.29], [-2.82, 3.65, 34.96], [-5.02, 2.56, 33.52], [-7.62, 3.72, 33.36], [-5.3, 9.81, 33.2], [-5.52, 4.77, 31.79], [-7.75, 3.64, 30.4], [-3.49, 5.78, 30.19], [-4.12, 3.02, 30.02], [-3.34, 10.8, 28.65], [-3.62, 5.68, 27.37], [-4.25, 2.93, 27.02], [-6.62, 4.2, 26.68], [-1.95, 4.15, 25.88], [-6.42, 9.24, 36.64], [-7.09, 6.42, 36.33], [-0.61, 4.73, 36.29], [-4.8, 7.59, 34.96], [-6.99, 6.5, 33.52], [-0.71, 4.71, 33.36], [-1.35, 1.92, 33.2], [1.38, 5.76, 31.79], [-0.85, 4.64, 30.41], [-5.46, 9.73, 30.16], [-6.1, 6.94, 30.07], [0.58, 2.87, 28.67], [-5.59, 9.53, 27.34], [-6.21, 6.83, 27.17], [0.22, 5.2, 26.97], [-4.05, 7.88, 25.81]], "largest_force_eV_per_A": 0.03}, "notes_on_the_results": {"warnings": ["Alone, the slab of AuSn has rearranged, moving an atom of Sn by 3.0 Å. Its bare levels are that slab's, and the work is measured against it.", "The joined cell is the search's own, and wasn't started again from the lower bare film, so it may not be the lowest. A lower one would have a higher work, and could have another line-up and dipole.", "The comparison with measurements had each search's own bare slabs and joined cell, so it doesn't test a work that is found this way."], "why_null": "Values of work_of_separation_J_per_m2 and interface_dipole_eV that aren't known to be sound are left out."}, "run_times": ["structure search with the learned potential PET-MAD and D3 (228 atoms): 283 s on 16 vCPUs (AMD EPYC).", "r²SCAN+rVV10 potentials and edges of a bulk crystal in our DFT code (2 atoms): 6 s on 16 vCPUs (Intel Xeon).", "HSE06 band edges of a bulk crystal in our DFT code (2 atoms): 4 s on 16 vCPUs (AMD EPYC).", "r²SCAN+rVV10 relaxation of a slab in our DFT code, 5 runs (48 to 228 atoms): 57 to 899 s each on 16 vCPUs (AMD EPYC).", "r²SCAN+rVV10 single point of a slab in our DFT code, 5 runs (48 to 228 atoms): 49 to 594 s each on 16 vCPUs (AMD EPYC, Intel Xeon).", "r²SCAN+rVV10 relaxation of the film that starts from the table's slab in our DFT code (48 atoms): 165 s on 16 vCPUs (Intel Xeon).", "r²SCAN+rVV10 single point of the film that starts from the table's slab in our DFT code (48 atoms): 75 s on 16 vCPUs (Intel Xeon).", "HSE06 band edges of MgO, at listed points and over the zone, in our DFT code (2 atoms): 10 s on 16 vCPUs (Intel Xeon)."]}